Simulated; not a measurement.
{"material": "P6₃/mmc V₂AlC(0001) on Cm ScAl₃N₄(010) [wurtzite (11-20)]", "family": "metals on semiconductors and insulators", "design": {"substrate": "ScAl3N4", "film": "V2AlC", "fit": 1}, "method": "One abrupt interface between two stoichiometric slabs in vacuum, at 0 K, with the film strained to the substrate. Indices are on the axes of each space group's standard setting. Each crystal was relaxed beforehand in r²SCAN+rVV10 in VASP. The learned potential PET-MAD ranked its faces and endings, and with D3 chose the arrangement, and but for magnetic metals and some other magnets set the film's thinning and inner displacements and each slab's far face, which DFT holds as they are. r²SCAN+rVV10 in our DFT code (PAW, 480 eV, dipole correction) relaxed up to 6 Å on each side of the interface, and the same atoms of each slab alone, for up to three pairs of endings. The values are those of the pair with the highest work of separation less the cost of its two cuts, which is the potential's less what the bare slabs gain in DFT. Band edges are those of the unstrained bulk crystals in HSE06, plus any spin–orbit shift from r²SCAN in VASP, lined up by the atoms' potentials in each slab's middle, and followed to the interface along any field there.", "check_against_measurements": {"summary": "The barriers were compared with published measurements on 249 pairs, whatever face was measured and with a pair's two barriers related by its measured gap, and were 0.45 eV off for electrons and 0.53 for holes (root mean square), with the largest misses on wide gaps. Their differences between two substrates under one metal beat predicting none, though for electrons only narrowly without the gaps of over 5 eV, but those between two metals on one substrate didn't: they were 0.44 eV off against 0.38, though 70% of those measured at 0.2 eV or more had the right sign. The works were compared with those of 62 pairs, mostly from liquid drops on ceramics or glass and then raised by 28% (the median by which the solid metals' calculated surface energies exceed their liquids' measured surface tensions), and were 0.76 J/m² too high on average, most of all on nitrides, SiC and diamond, and their differences were worse than predicting none (1.04 against 0.54 J/m²). The dipole is unchecked. Where two metals' barriers were calculated to differ by 0.65 eV or more, the measured difference was typically a third of that, so a ranking of metals is the calculation's, and may not hold in real contacts. The 25 electron barriers that were calculated at 0.6 eV or less, with 1.5 eV or more for holes, were 0.5 eV too low on average. About a fifth of the library was added after this comparison: most of its magnets, ordered alloys and semimetals, every crystal of over 24 atoms, and those with Pr, Nd or a noble gas. Eleven electron barriers with those metals, seven of them Cr's, were then 0.77 eV off, or 0.43 without Cr on BN, which was 2.2 eV too low. Three more were stopped unfinished.", "properties": {"electron barrier": {"bar": "missed, with an error in a change of substrate of 0.63 eV, against a bar of 0.40 and 1.31 for predicting no change", "least_change_taken_as_resolved": "0.65 eV"}, "hole barrier": {"bar": "missed, with an error in a change of substrate of 0.80 eV, against a bar of 0.40 and 1.71 for predicting no change", "least_change_taken_as_resolved": "0.8 eV"}}, "failed": {"a barrier's change between two metals on one substrate": "an error of 0.44 eV, against a bar of 0.40 and 0.38 for predicting no change", "work of separation": "an error in a change of 1.04 J/m², against a bar of 0.45 and 0.54 for predicting no change"}}, "known_limit": "Against measurements of liquid metals on crystals with a gap, this method's works of separation did worse than predicting no change. They are those of ideal, clean faces, and can be many times the measured ones, above all on diamond, SiC and nitrides. Our DFT code often warns that a k-mesh, which is shifted off Γ, lacks the crystal's symmetry. For 107 bulk crystals with that warning, the HSE06 gaps were within 0.1 eV of VASP's. Its effect on the slabs is untested.", "warnings": ["ScAl₃N₄ is a small ordered cell, which stands for a crystal whose mixed atoms are usually disordered. Its gap and band edges may differ from a random one's by a few tenths of an eV.", "Nothing tests how far the two crystals would react in time, or whether this interface could be grown. Other faces, endings or oxygen contents can give very different values."], "substrate": {"formula": "ScAl3N4", "space_group": "Cm", "lattice_lengths_A": [11.554, 3.202, 5.592], "face": "(010)", "cells_in_the_ending": 1, "outer_planes_before_relaxing": "ScAl₃N₄, ScAl₃N₄ at 1.6 Å", "on_the_relaxed_bare_face": "each element's outermost atom lies at a depth of 0.0 Å for Sc, 0.1 Å for N and 0.4 Å for Al", "hse06_gap_eV": 5.04, "r2scan_rvv10_gap_without_spin_orbit_coupling_eV": 4.23, "spin_orbit_coupling_included": false, "bare_ionisation_energy_eV": 6.02, "bare_electron_affinity_eV": 0.98}, "film": {"formula": "V2AlC", "space_group": "P6_3/mmc", "lattice_lengths_A": [2.88, 2.88, 13.097], "face": "(0001)", "cells_in_the_ending": 1, "outer_planes_before_relaxing": "V, C at 1.1 Å, V at 2.3 Å", "on_the_relaxed_bare_face": "each element's outermost atom lies at a depth of 0.0 Å for V, 1.1 Å for C and 4.4 Å for Al", "note": "The lattice lengths are the unstrained crystal's, and the bare levels the strained film's.", "bare_work_function_eV": 4.93}, "fit": "8 cells of V₂AlC(0001) on 1 of ScAl₃N₄(010), with [11-20] along [001], in 56.5 Å² and 160 atoms; the film is strained by +1.4% and −2.9% in the plane and +0.5% along its normal", "values": {"electron_barrier_eV": 1.37, "hole_barrier_eV": 3.67, "work_of_separation_J_per_m2": 2.62, "shortest_distance_across_A": 2.13, "interface_dipole_eV": 2.58}, "standard_errors": {}, "definitions": {"electron_barrier_eV": "The substrate's conduction edge less the Fermi level.", "hole_barrier_eV": "The Fermi level less the substrate's valence edge.", "work_of_separation_J_per_m2": "The energy to part the interface into two relaxed slabs, with the film still strained.", "shortest_distance_across_A": "The shortest distance between an atom of the substrate and one of the film.", "interface_dipole_eV": "How far joining raises the film's levels against the substrate's, from where a common vacuum level puts them."}, "search": ["the learned potential PET-MAD, with D3's dispersion, relaxed 32 placings of 2 pairs of endings, and has a work of separation of 3.43 J/m² for this one", "ScAl₃N₄ ends, before relaxing and in one cell of its face, in ScAl₃N₄, ScAl₃N₄ at 1.6 Å", "V₂AlC ends, before relaxing and in one cell of its face, in V, C at 1.1 Å, V at 2.3 Å", "ScAl₃N₄'s indices are on its ordered cell's axes, and its (010) is the (11-20) face of its parent wurtzite"], "other_endings": ["in the same DFT with V₂AlC ending in Al, V at 2.1 Å, which ranks 0.46 J/m² behind: electron barrier 2.11 eV, hole barrier 2.93 eV, dipole +1.20 eV and work of separation 2.11 J/m², with a bare work function of 4.29 eV for V₂AlC and Al–N nearest across (its joined cell's furthest atom, of Al, moved 0.27 Å)"], "bonding": "shortest distance across 2.13 Å (V–N, the film's atom first); contacts within 1.17 times their covalent radii and 0.7 Å of both atoms' shortest: V–N 21.2 per nm² at 2.13–2.49 Å, V–Al 15.9 per nm² at 2.46–2.81 Å, V–Sc 5.3 per nm² at 2.53–2.83 Å", "structure": {"cell_A": [[5.592, 0.0, 0.0], [0.0, 10.111, 0.0], [0.0, 0.0, 44.8]], "symbols": "Sc Al Al Al N N N N Sc Al Al Al N N N N Sc Al Al Al N N N N Sc Al Al Al N N N N Sc Al Al Al N N N N Sc Al Al Al N N N N Sc Al Al Al N N N N Sc Al Al Al N N N N Sc Al Al Al N N N N Sc Al Al Al N N N N Sc Al Al Al N N N N Sc Al Al Al N N N N Al V C V Al V C V Al V C V Al V C V Al V C V Al V C V Al V C V Al V C V Al V C V Al V C V Al V C V Al V C V Al V C V Al V C V Al V C V Al V C V", "substrate_atoms": 96, "positions_from_the_learned_potential_A": [[2.72, 4.99, 7.06], [4.48, 2.71, 7.64], [3.01, 0.13, 7.51], [4.41, 7.66, 7.55], [4.64, 4.47, 7.35], [2.86, 1.93, 7.43], [4.55, 9.41, 7.15], [2.78, 6.93, 7.43], [0.03, 10.06, 8.74], [1.87, 7.6, 8.88], [5.57, 5.1, 8.84], [1.83, 2.55, 8.89], [2.0, 9.51, 8.88], [0.0, 7.06, 8.89], [1.73, 4.41, 8.76], [0.01, 2.03, 8.94], [2.77, 5.04, 10.42], [4.69, 2.62, 10.53], [2.84, 0.04, 10.48], [4.64, 7.6, 10.51], [4.78, 4.52, 10.48], [2.82, 2.01, 10.49], [4.58, 9.48, 10.42], [2.78, 7.12, 10.5], [0.0, 10.11, 12.07], [1.91, 7.68, 12.07], [0.04, 5.11, 12.07], [1.86, 2.54, 12.07], [2.0, 9.58, 12.07], [0.04, 7.07, 12.07], [1.76, 4.41, 12.07], [0.0, 2.08, 12.07], [2.8, 5.05, 13.67], [4.7, 2.63, 13.67], [2.83, 0.05, 13.67], [4.66, 7.6, 13.67], [4.79, 4.53, 13.67], [2.84, 2.01, 13.67], [4.55, 9.47, 13.67], [2.8, 7.13, 13.67], [0.0, 10.11, 15.27], [1.91, 7.68, 15.27], [0.04, 5.11, 15.27], [1.86, 2.54, 15.27], [2.0, 9.58, 15.27], [0.04, 7.07, 15.27], [1.76, 4.41, 15.27], [0.0, 2.08, 15.27], [2.8, 5.05, 16.87], [4.7, 2.63, 16.87], [2.83, 0.05, 16.87], [4.66, 7.6, 16.87], [4.79, 4.53, 16.87], [2.84, 2.01, 16.87], [4.55, 9.47, 16.87], [2.8, 7.13, 16.87], [0.0, 10.11, 18.47], [1.91, 7.68, 18.47], [0.04, 5.11, 18.47], [1.86, 2.54, 18.47], [2.0, 9.58, 18.47], [0.04, 7.07, 18.47], [1.76, 4.41, 18.47], [0.0, 2.08, 18.47], [2.8, 5.04, 20.1], [4.7, 2.63, 20.05], [2.82, 0.05, 20.06], [4.64, 7.59, 20.04], [4.8, 4.52, 20.07], [2.83, 2.02, 20.08], [4.53, 9.46, 20.06], [2.8, 7.11, 20.06], [5.56, 10.11, 21.61], [1.9, 7.66, 21.6], [0.06, 5.1, 21.63], [1.87, 2.57, 21.63], [1.95, 9.57, 21.69], [0.04, 7.06, 21.67], [1.8, 4.44, 21.81], [0.02, 2.07, 21.7], [2.77, 5.06, 23.5], [4.72, 2.63, 23.27], [2.78, 0.04, 23.27], [4.66, 7.58, 23.22], [4.76, 4.5, 23.18], [2.87, 1.99, 23.2], [4.46, 9.42, 23.2], [2.83, 7.1, 23.15], [5.53, 0.03, 24.66], [2.0, 7.66, 24.68], [5.49, 5.13, 24.71], [1.98, 2.56, 24.72], [1.89, 9.53, 25.06], [0.15, 7.04, 24.92], [1.61, 4.43, 25.22], [0.12, 2.06, 25.05], [4.45, 4.58, 37.74], [0.25, 3.73, 35.53], [4.45, 2.88, 34.4], [4.45, 4.56, 33.26], [0.25, 3.7, 31.1], [4.45, 4.57, 28.92], [4.42, 2.91, 27.85], [0.27, 3.64, 26.67], [3.05, 7.11, 37.74], [4.45, 6.26, 35.53], [3.05, 5.41, 34.4], [3.05, 7.09, 33.26], [4.44, 6.23, 31.1], [3.04, 7.08, 28.93], [3.05, 5.43, 27.81], [4.46, 6.33, 26.69], [1.65, 4.58, 37.74], [3.05, 3.73, 35.53], [1.65, 2.88, 34.4], [1.65, 4.56, 33.26], [3.05, 3.7, 31.1], [1.63, 4.58, 28.96], [1.65, 2.87, 27.83], [2.99, 3.79, 26.71], [0.25, 7.11, 37.74], [1.65, 6.26, 35.53], [0.25, 5.41, 34.4], [0.25, 7.09, 33.26], [1.65, 6.23, 31.1], [0.26, 7.09, 28.96], [0.23, 5.41, 27.82], [1.61, 6.14, 26.65], [4.45, 9.64, 37.74], [0.25, 8.79, 35.53], [4.45, 7.94, 34.4], [4.45, 9.62, 33.26], [0.25, 8.76, 31.1], [4.46, 9.62, 28.92], [4.44, 7.95, 27.83], [0.3, 8.66, 26.7], [3.05, 2.05, 37.74], [4.45, 1.2, 35.53], [3.05, 0.36, 34.4], [3.05, 2.04, 33.26], [4.44, 1.17, 31.1], [3.03, 2.04, 28.94], [3.07, 0.37, 27.83], [4.45, 1.31, 26.73], [1.65, 9.64, 37.74], [3.05, 8.79, 35.53], [1.65, 7.94, 34.4], [1.65, 9.62, 33.26], [3.05, 8.76, 31.1], [1.64, 9.64, 28.96], [1.67, 7.93, 27.84], [3.04, 8.85, 26.72], [0.25, 2.05, 37.74], [1.65, 1.2, 35.53], [0.25, 0.36, 34.4], [0.25, 2.04, 33.26], [1.65, 1.17, 31.1], [0.26, 2.04, 28.96], [0.24, 0.34, 27.8], [1.65, 1.11, 26.69]], "relaxed_positions_A": [[2.72, 4.99, 7.06], [4.48, 2.71, 7.64], [3.01, 0.13, 7.51], [4.41, 7.66, 7.55], [4.64, 4.47, 7.35], [2.86, 1.93, 7.43], [4.55, 9.41, 7.15], [2.78, 6.93, 7.43], [0.03, 10.06, 8.74], [1.87, 7.6, 8.88], [5.57, 5.1, 8.84], [1.83, 2.55, 8.89], [2.0, 9.51, 8.88], [0.0, 7.06, 8.89], [1.73, 4.41, 8.76], [0.01, 2.03, 8.94], [2.77, 5.04, 10.42], [4.69, 2.62, 10.53], [2.84, 0.04, 10.48], [4.64, 7.6, 10.51], [4.78, 4.52, 10.48], [2.82, 2.01, 10.49], [4.58, 9.48, 10.42], [2.78, 7.12, 10.5], [0.0, 10.11, 12.07], [1.91, 7.68, 12.07], [0.04, 5.11, 12.07], [1.86, 2.54, 12.07], [2.0, 9.58, 12.07], [0.04, 7.07, 12.07], [1.76, 4.41, 12.07], [0.0, 2.08, 12.07], [2.8, 5.05, 13.67], [4.7, 2.63, 13.67], [2.83, 0.05, 13.67], [4.66, 7.6, 13.67], [4.79, 4.53, 13.67], [2.84, 2.01, 13.67], [4.55, 9.47, 13.67], [2.8, 7.13, 13.67], [0.0, 10.11, 15.27], [1.91, 7.68, 15.27], [0.04, 5.11, 15.27], [1.86, 2.54, 15.27], [2.0, 9.58, 15.27], [0.04, 7.07, 15.27], [1.76, 4.41, 15.27], [0.0, 2.08, 15.27], [2.8, 5.05, 16.87], [4.7, 2.63, 16.87], [2.83, 0.05, 16.87], [4.66, 7.6, 16.87], [4.79, 4.53, 16.87], [2.84, 2.01, 16.87], [4.55, 9.47, 16.87], [2.8, 7.13, 16.87], [0.0, 10.11, 18.47], [1.91, 7.68, 18.47], [0.04, 5.11, 18.47], [1.86, 2.54, 18.47], [2.0, 9.58, 18.47], [0.04, 7.07, 18.47], [1.76, 4.41, 18.47], [0.0, 2.08, 18.47], [2.79, 5.02, 20.14], [4.7, 2.62, 20.08], [2.81, 0.06, 20.08], [4.64, 7.59, 20.06], [4.8, 4.52, 20.06], [2.83, 2.03, 20.07], [4.53, 9.47, 20.05], [2.8, 7.1, 20.04], [5.55, 10.1, 21.65], [1.89, 7.66, 21.61], [0.06, 5.1, 21.65], [1.86, 2.57, 21.67], [1.94, 9.57, 21.67], [0.04, 7.05, 21.65], [1.8, 4.44, 21.82], [0.01, 2.07, 21.69], [2.78, 5.07, 23.57], [4.71, 2.61, 23.32], [2.76, 0.03, 23.3], [4.65, 7.57, 23.25], [4.75, 4.49, 23.17], [2.85, 1.98, 23.2], [4.44, 9.4, 23.18], [2.82, 7.1, 23.13], [5.49, 0.0, 24.69], [1.98, 7.66, 24.68], [5.47, 5.12, 24.72], [1.95, 2.54, 24.74], [1.9, 9.54, 25.02], [0.12, 7.04, 24.89], [1.59, 4.42, 25.23], [0.08, 2.07, 25.02], [4.43, 4.55, 37.76], [0.24, 3.7, 35.55], [4.43, 2.86, 34.42], [4.43, 4.54, 33.28], [0.23, 3.67, 31.12], [4.42, 4.55, 28.94], [4.4, 2.89, 27.87], [0.26, 3.62, 26.69], [3.03, 7.08, 37.76], [4.43, 6.23, 35.55], [3.03, 5.38, 34.42], [3.03, 7.07, 33.28], [4.43, 6.2, 31.12], [3.04, 7.06, 28.93], [3.03, 5.42, 27.83], [4.45, 6.31, 26.7], [1.64, 4.55, 37.76], [3.03, 3.7, 35.55], [1.63, 2.86, 34.42], [1.63, 4.54, 33.28], [3.03, 3.67, 31.12], [1.62, 4.57, 28.97], [1.63, 2.86, 27.85], [2.97, 3.78, 26.73], [0.24, 7.08, 37.76], [1.63, 6.23, 35.55], [0.24, 5.38, 34.42], [0.24, 7.07, 33.28], [1.63, 6.2, 31.12], [0.24, 7.07, 28.96], [0.21, 5.39, 27.83], [1.59, 6.13, 26.62], [4.43, 9.61, 37.76], [0.24, 8.76, 35.55], [4.43, 7.91, 34.42], [4.43, 9.59, 33.28], [0.23, 8.73, 31.12], [4.44, 9.59, 28.95], [4.42, 7.94, 27.83], [0.3, 8.64, 26.71], [3.03, 2.03, 37.76], [4.43, 1.18, 35.55], [3.03, 0.33, 34.42], [3.03, 2.01, 33.28], [4.43, 1.15, 31.12], [3.01, 2.01, 28.95], [3.05, 0.36, 27.84], [4.47, 1.29, 26.77], [1.64, 9.61, 37.76], [3.03, 8.76, 35.55], [1.63, 7.91, 34.42], [1.63, 9.59, 33.28], [3.03, 8.73, 31.12], [1.63, 9.61, 28.98], [1.67, 7.91, 27.86], [3.01, 8.84, 26.74], [0.24, 2.03, 37.76], [1.63, 1.18, 35.55], [0.23, 0.33, 34.42], [0.24, 2.01, 33.28], [1.63, 1.15, 31.12], [0.23, 2.03, 28.99], [0.21, 0.32, 27.85], [1.6, 1.08, 26.69]], "largest_force_eV_per_A": 0.062}, "run_times": ["structure search with the learned potential PET-MAD and D3 (160 atoms): 311 s on 16 vCPUs (AMD EPYC).", "r²SCAN+rVV10 potentials and edges of a bulk crystal in our DFT code (8 atoms): 4 s on 16 vCPUs (AMD EPYC).", "HSE06 band edges of a bulk crystal in our DFT code (8 atoms): 8 s on 16 vCPUs (AMD EPYC).", "r²SCAN+rVV10 relaxation of a slab in our DFT code, 5 runs (64 to 160 atoms): 36 to 309 s each on 16 vCPUs (AMD EPYC).", "r²SCAN+rVV10 single point of a slab in our DFT code, 5 runs (64 to 160 atoms): 54 to 336 s each on 16 vCPUs (AMD EPYC)."]}